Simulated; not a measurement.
{"material": "Cmce KO(110) on R3m BaTiO₃(11-20)", "family": "junctions of semiconductors and insulators", "design": {"substrate": "BaTiO3 R3m", "film": "KO", "fit": 1}, "method": "One abrupt interface between two stoichiometric slabs in vacuum, at 0 K, with the film strained to the substrate. Indices are on the axes of each space group's standard setting. Each crystal was relaxed beforehand in r²SCAN+rVV10 in VASP. The learned potential PET-MAD ranked its faces and endings, and with D3 chose the arrangement, and but for magnetic metals and some other magnets set the film's thinning and inner displacements and each slab's far face, which DFT holds as they are. r²SCAN+rVV10 in our DFT code (PAW, 480 eV, dipole correction) relaxed up to 6 Å on each side of the interface, and the same atoms of each slab alone, for up to three pairs of endings. The values are those of the pair with the highest work of separation less the cost of its two cuts, which is the potential's less what the bare slabs gain in DFT. Band edges are those of the unstrained bulk crystals in HSE06, plus any spin–orbit shift from r²SCAN in VASP, lined up by the atoms' potentials in each slab's middle, and followed to the interface along any field there.", "check_against_measurements": {"summary": "The valence offsets were compared with published measurements on 103 pairs, whatever face was measured, and the conduction offsets on 40, many of them derived from measured gaps. They were 0.91 and 0.93 eV off (root mean square). Half of the valence offsets were within 0.38 eV, but 19 missed by over 1 eV, and the worst by 3.9 eV. Sorted afterwards, those with a face that is said to be made neutral by a partly filled plane, or with a warning of a field, did no better than predicting no change, and those with a gap of over 6 eV were about 1.2 eV off. The work and the dipole are unchecked. About a fifth of the library was added after this comparison: most of its magnets, ordered alloys and semimetals, every crystal of over 24 atoms, and those with Pr, Nd or a noble gas.", "properties": {"valence offset": {"bar": "missed, with a mean error in a change of 0.92 eV, against a bar of 0.35 and 1.76 for predicting no change", "least_change_taken_as_resolved": "0.95 eV"}, "conduction offset": {"bar": "missed, with a mean error in a change of 0.70 eV, against a bar of 0.35 and 1.42 for predicting no change", "least_change_taken_as_resolved": "0.95 eV"}}}, "warnings": ["Nothing tests how far the two crystals would react in time, or whether this interface could be grown. Other faces, endings or oxygen contents can give very different values."], "caution": "Some of these results are doubtful; see the notes after them.", "substrate": {"formula": "BaTiO3", "space_group": "R3m", "lattice_lengths_A": [5.654, 5.654, 6.944], "face": "(11-20)", "cells_in_the_ending": 1, "outer_planes_before_relaxing": "O, BaTiO at 1.4 Å, O₂ at 2.8 Å (the cut goes through a plane of O₂, and leaves it partly filled, with O)", "on_the_relaxed_bare_face": "each element's outermost atom lies at a depth of 0.0 Å for O, 1.0 Å for Ba and 1.2 Å for Ti", "hse06_gap_eV": 3.67, "r2scan_rvv10_gap_without_spin_orbit_coupling_eV": 2.6, "spin_orbit_coupling_included": true, "bare_ionisation_energy_eV": 7.01, "bare_electron_affinity_eV": 3.35}, "film": {"formula": "KO", "space_group": "Cmce", "lattice_lengths_A": [6.664, 6.911, 6.423], "face": "(110)", "cells_in_the_ending": 1, "outer_planes_before_relaxing": "KO, KO at 0.9 Å, KO at 2.4 Å", "on_the_relaxed_bare_face": "each element's outermost atom lies at a depth of 0.0 Å for K and 0.2 Å for O", "note": "The lattice lengths are the unstrained crystal's, and the bare levels the strained film's.", "hse06_gap_eV": 4.24, "r2scan_rvv10_gap_without_spin_orbit_coupling_eV": 2.93, "spin_orbit_coupling_included": false, "bare_ionisation_energy_eV": 3.49, "bare_electron_affinity_eV": -0.75}, "fit": "3 cells of KO(110) on 4 of BaTiO₃(11-20), with [1-1-2] along [1-10-1], in 90.7 Å² and 236 atoms; the film is strained by +1.6% and −3.6% in the plane and +0.9% along its normal", "values": {"valence_offset_eV": 1.38, "conduction_offset_eV": 1.96, "work_of_separation_J_per_m2": 0.89, "shortest_distance_across_A": 2.05, "interface_dipole_eV": -2.14, "alignment": "staggered (type II), with the lower conduction edge in BaTiO₃ and the higher valence edge in KO"}, "standard_errors": {}, "definitions": {"valence_offset_eV": "The film's valence edge less the substrate's.", "conduction_offset_eV": "The film's conduction edge less the substrate's.", "work_of_separation_J_per_m2": "The energy to part the interface into two relaxed slabs, with the film still strained.", "shortest_distance_across_A": "The shortest distance between an atom of the substrate and one of the film.", "interface_dipole_eV": "How far joining raises the film's levels against the substrate's, from where a common vacuum level puts them."}, "search": ["the learned potential PET-MAD, with D3's dispersion, relaxed 32 placings, and has a work of separation of 0.99 J/m² for this one", "BaTiO₃ ends, before relaxing and in one cell of its face, in O, BaTiO at 1.4 Å, O₂ at 2.8 Å (the cut goes through a plane of O₂, and leaves it partly filled, with O)", "KO ends, before relaxing and in one cell of its face, in KO, KO at 0.9 Å, KO at 2.4 Å"], "other_endings": [], "bonding": "shortest distance across 2.05 Å (O–Ti, the film's atom first); contacts within 1.17 times their covalent radii and 0.7 Å of both atoms' shortest: O–Ti 1.1 per nm² at 2.05 Å, K–O 14.3 per nm² at 2.47–3.14 Å, O–Ba 4.4 per nm² at 2.66–2.86 Å, K–Ti 1.1 per nm² at 3.25 Å", "structure": {"cell_A": [[8.003, 0.0, 0.0], [0.031, 11.329, 0.0], [0.0, 0.0, 51.84]], "symbols": "O Ba Ti O O O Ba Ti O O O Ba Ti O O O Ba Ti O O O Ba Ti O O O Ba Ti O O O Ba Ti O O O Ba Ti O O O Ba Ti O O O Ba Ti O O O Ba Ti O O O Ba Ti O O O Ba Ti O O O Ba Ti O O O Ba Ti O O O Ba Ti O O O Ba Ti O O O Ba Ti O O O Ba Ti O O O Ba Ti O O O Ba Ti O O O Ba Ti O O O Ba Ti O O O Ba Ti O O O Ba Ti O O O Ba Ti O O O Ba Ti O O O Ba Ti O O K O O K K O O K K O O K K O O K K O O K K O O K K O O K K O O K K O O K K O O K K O O K K O O K K O O K K O O K K O O K K O O K K O O K K O O K K O O K K O O K K O O K K O O K K O O K K O O K", "substrate_atoms": 140, "positions_from_the_learned_potential_A": [[1.98, 4.23, 6.59], [4.0, 5.64, 7.63], [2.0, 3.03, 7.85], [3.96, 2.67, 7.77], [1.97, 4.16, 9.26], [1.96, 1.24, 9.11], [4.01, 2.82, 10.62], [2.06, 0.08, 10.57], [3.94, 5.61, 10.57], [1.96, 1.34, 11.99], [1.97, 4.17, 12.02], [4.01, 5.66, 13.42], [2.05, 2.89, 13.42], [3.94, 2.77, 13.42], [1.97, 4.17, 14.81], [1.96, 1.34, 14.85], [4.01, 2.83, 16.25], [2.04, 0.05, 16.25], [3.95, 5.6, 16.25], [1.96, 1.34, 17.64], [1.97, 4.17, 17.68], [4.01, 5.66, 19.07], [2.05, 2.89, 19.07], [3.94, 2.77, 19.07], [1.96, 4.17, 20.46], [1.96, 1.35, 20.56], [4.04, 2.8, 21.91], [2.08, 0.05, 21.91], [3.94, 5.6, 21.92], [2.02, 1.23, 23.46], [2.03, 4.16, 23.27], [3.96, 5.61, 24.75], [1.96, 2.95, 24.59], [4.08, 2.63, 24.76], [2.19, 3.96, 26.03], [1.99, 9.9, 6.59], [4.01, 11.31, 7.63], [2.02, 8.7, 7.85], [3.98, 8.33, 7.77], [1.99, 9.82, 9.26], [1.97, 6.91, 9.11], [4.02, 8.49, 10.62], [2.07, 5.74, 10.57], [3.96, 11.28, 10.57], [1.98, 7.0, 11.99], [1.98, 9.83, 12.02], [4.03, 11.33, 13.42], [2.06, 8.55, 13.42], [3.96, 8.44, 13.42], [1.98, 9.83, 14.81], [1.98, 7.0, 14.85], [4.02, 8.49, 16.25], [2.05, 5.72, 16.25], [3.96, 11.27, 16.25], [1.98, 7.0, 17.64], [1.98, 9.83, 17.68], [4.03, 11.33, 19.07], [2.06, 8.55, 19.07], [3.96, 8.44, 19.07], [1.99, 9.84, 20.44], [1.97, 7.01, 20.51], [4.03, 8.48, 21.88], [2.06, 5.73, 21.88], [3.97, 11.27, 21.9], [1.91, 6.89, 23.31], [1.98, 9.82, 23.14], [4.0, 11.27, 25.0], [1.96, 8.67, 24.54], [3.78, 8.26, 24.63], [1.9, 9.85, 25.84], [5.98, 4.23, 6.59], [8.0, 5.64, 7.63], [6.01, 3.03, 7.85], [7.96, 2.67, 7.77], [5.97, 4.16, 9.26], [5.96, 1.24, 9.11], [8.01, 2.82, 10.62], [6.06, 0.08, 10.57], [7.94, 5.61, 10.57], [5.96, 1.34, 11.99], [5.97, 4.17, 12.02], [8.02, 5.66, 13.42], [6.05, 2.89, 13.42], [7.94, 2.77, 13.42], [5.97, 4.17, 14.81], [5.96, 1.34, 14.85], [8.01, 2.83, 16.25], [6.04, 0.05, 16.25], [7.95, 5.6, 16.25], [5.96, 1.34, 17.64], [5.97, 4.17, 17.68], [8.02, 5.66, 19.07], [6.05, 2.89, 19.07], [7.94, 2.77, 19.07], [5.97, 4.17, 20.49], [5.97, 1.34, 20.51], [7.98, 2.81, 21.9], [6.04, 0.1, 21.95], [7.93, 5.57, 21.92], [6.0, 1.32, 23.28], [5.97, 4.17, 23.35], [0.07, 5.66, 24.83], [5.95, 2.96, 24.87], [0.08, 2.78, 24.72], [5.99, 4.26, 26.11], [5.99, 9.9, 6.59], [8.01, 11.31, 7.63], [6.02, 8.7, 7.85], [7.98, 8.33, 7.77], [5.99, 9.82, 9.26], [5.97, 6.91, 9.11], [8.02, 8.49, 10.62], [6.07, 5.74, 10.57], [7.96, 11.28, 10.57], [5.98, 7.0, 11.99], [5.99, 9.83, 12.02], [8.03, 11.33, 13.42], [6.06, 8.55, 13.42], [7.96, 8.44, 13.42], [5.99, 9.83, 14.81], [5.98, 7.0, 14.85], [8.02, 8.49, 16.25], [6.06, 5.72, 16.25], [7.97, 11.27, 16.25], [5.98, 7.0, 17.64], [5.99, 9.83, 17.68], [8.03, 11.33, 19.07], [6.06, 8.55, 19.07], [7.96, 8.44, 19.07], [5.98, 9.79, 20.48], [5.98, 6.98, 20.56], [8.0, 8.49, 21.82], [6.07, 5.64, 21.92], [7.95, 11.26, 21.93], [5.96, 6.91, 23.43], [5.91, 9.92, 23.5], [7.95, 0.04, 24.76], [6.08, 8.44, 24.58], [7.97, 8.37, 24.56], [5.84, 8.53, 26.32], [5.49, 4.79, 45.25], [6.03, 7.26, 45.06], [2.09, 3.24, 44.27], [7.72, 2.02, 44.39], [6.9, 6.52, 42.74], [6.57, 3.91, 42.86], [6.76, 2.69, 41.99], [1.09, 3.87, 41.92], [5.59, 4.55, 40.39], [5.93, 7.16, 40.37], [2.03, 3.12, 39.52], [2.36, 5.73, 39.51], [6.83, 6.4, 37.97], [6.51, 3.78, 37.98], [1.34, 6.36, 37.08], [1.02, 3.75, 37.09], [5.5, 4.41, 35.55], [5.83, 7.02, 35.53], [1.93, 2.98, 34.68], [2.27, 5.59, 34.67], [6.73, 6.27, 33.13], [6.42, 3.64, 33.14], [1.26, 6.18, 32.32], [0.97, 3.65, 32.18], [5.32, 4.27, 30.77], [5.84, 6.73, 30.63], [1.73, 2.96, 29.76], [2.3, 5.48, 29.31], [6.6, 6.68, 27.99], [7.28, 1.25, 27.1], [1.14, 6.53, 27.14], [0.26, 3.56, 27.51], [2.81, 1.01, 45.25], [3.35, 3.49, 45.06], [7.44, 10.8, 44.27], [5.07, 9.58, 44.39], [4.22, 2.75, 42.74], [3.89, 0.14, 42.86], [4.11, 10.24, 41.99], [6.41, 0.09, 41.92], [2.92, 0.77, 40.39], [3.25, 3.38, 40.37], [7.38, 10.67, 39.52], [7.69, 1.95, 39.51], [4.15, 2.63, 37.97], [3.84, 0.01, 37.98], [6.66, 2.59, 37.08], [6.38, 11.3, 37.09], [2.82, 0.63, 35.55], [3.15, 3.25, 35.53], [7.28, 10.54, 34.68], [7.59, 1.82, 34.67], [4.05, 2.49, 33.13], [3.77, 11.2, 33.14], [6.59, 2.46, 32.23], [6.28, 11.17, 32.36], [2.85, 0.55, 30.51], [3.04, 3.21, 30.45], [7.16, 10.38, 30.06], [7.55, 1.55, 29.87], [3.84, 2.72, 27.7], [3.47, 0.29, 27.88], [6.12, 1.35, 26.17], [5.9, 10.64, 27.8], [0.16, 8.56, 45.25], [0.7, 11.04, 45.06], [4.77, 7.02, 44.27], [2.39, 5.8, 44.39], [1.57, 10.3, 42.74], [1.25, 7.69, 42.86], [1.44, 6.47, 41.99], [3.77, 7.64, 41.92], [0.27, 8.32, 40.39], [0.6, 10.94, 40.37], [4.7, 6.9, 39.52], [5.04, 9.51, 39.51], [1.5, 10.18, 37.97], [1.19, 7.56, 37.98], [4.02, 10.14, 37.08], [3.7, 7.52, 37.09], [0.17, 8.19, 35.55], [0.5, 10.8, 35.53], [4.61, 6.76, 34.68], [4.94, 9.37, 34.67], [1.41, 10.04, 33.13], [1.09, 7.42, 33.14], [3.95, 9.94, 32.34], [3.58, 7.28, 32.23], [0.26, 8.03, 30.66], [0.41, 10.69, 30.81], [4.6, 6.56, 29.79], [4.96, 9.08, 30.21], [1.08, 10.3, 28.18], [0.99, 7.46, 28.3], [3.58, 10.32, 28.61], [3.36, 8.07, 27.4]], "relaxed_positions_A": [[1.98, 4.23, 6.59], [4.0, 5.64, 7.63], [2.0, 3.03, 7.85], [3.96, 2.67, 7.77], [1.97, 4.16, 9.26], [1.96, 1.24, 9.11], [4.01, 2.82, 10.62], [2.06, 0.08, 10.57], [3.94, 5.61, 10.57], [1.96, 1.34, 11.99], [1.97, 4.17, 12.02], [4.01, 5.66, 13.42], [2.05, 2.89, 13.42], [3.94, 2.77, 13.42], [1.97, 4.17, 14.81], [1.96, 1.34, 14.85], [4.01, 2.83, 16.25], [2.04, 0.05, 16.25], [3.95, 5.6, 16.25], [1.96, 1.34, 17.64], [1.97, 4.17, 17.68], [4.01, 5.66, 19.07], [2.05, 2.89, 19.07], [3.94, 2.77, 19.07], [1.96, 4.17, 20.45], [1.96, 1.36, 20.55], [4.04, 2.8, 21.91], [2.08, 0.05, 21.92], [3.94, 5.61, 21.91], [2.02, 1.23, 23.45], [2.03, 4.17, 23.27], [3.96, 5.6, 24.75], [1.96, 2.95, 24.59], [4.08, 2.64, 24.75], [2.18, 3.96, 26.02], [1.99, 9.9, 6.59], [4.01, 11.31, 7.63], [2.02, 8.7, 7.85], [3.98, 8.33, 7.77], [1.99, 9.82, 9.26], [1.97, 6.91, 9.11], [4.02, 8.49, 10.62], [2.07, 5.74, 10.57], [3.96, 11.28, 10.57], [1.98, 7.0, 11.99], [1.98, 9.83, 12.02], [4.03, 11.33, 13.42], [2.06, 8.55, 13.42], [3.96, 8.44, 13.42], [1.98, 9.83, 14.81], [1.98, 7.0, 14.85], [4.02, 8.49, 16.25], [2.05, 5.72, 16.25], [3.96, 11.27, 16.25], [1.98, 7.0, 17.64], [1.98, 9.83, 17.68], [4.03, 11.33, 19.07], [2.06, 8.55, 19.07], [3.96, 8.44, 19.07], [1.99, 9.84, 20.43], [1.97, 7.02, 20.51], [4.03, 8.48, 21.88], [2.07, 5.73, 21.88], [3.97, 11.28, 21.89], [1.91, 6.89, 23.31], [1.98, 9.82, 23.14], [4.0, 11.26, 25.03], [1.96, 8.66, 24.54], [3.79, 8.27, 24.62], [1.9, 9.85, 25.83], [5.98, 4.23, 6.59], [8.0, 5.64, 7.63], [6.01, 3.03, 7.85], [7.96, 2.67, 7.77], [5.97, 4.16, 9.26], [5.96, 1.24, 9.11], [8.01, 2.82, 10.62], [6.06, 0.08, 10.57], [7.94, 5.61, 10.57], [5.96, 1.34, 11.99], [5.97, 4.17, 12.02], [8.02, 5.66, 13.42], [6.05, 2.89, 13.42], [7.94, 2.77, 13.42], [5.97, 4.17, 14.81], [5.96, 1.34, 14.85], [8.01, 2.83, 16.25], [6.04, 0.05, 16.25], [7.95, 5.6, 16.25], [5.96, 1.34, 17.64], [5.97, 4.17, 17.68], [8.02, 5.66, 19.07], [6.05, 2.89, 19.07], [7.94, 2.77, 19.07], [5.97, 4.17, 20.48], [5.96, 1.34, 20.5], [7.98, 2.81, 21.9], [6.04, 0.1, 21.95], [7.93, 5.58, 21.91], [6.0, 1.33, 23.26], [5.97, 4.19, 23.33], [0.08, 5.67, 24.84], [5.96, 2.96, 24.87], [0.07, 2.79, 24.7], [6.0, 4.29, 26.09], [5.99, 9.9, 6.59], [8.01, 11.31, 7.63], [6.02, 8.7, 7.85], [7.98, 8.33, 7.77], [5.99, 9.82, 9.26], [5.97, 6.91, 9.11], [8.02, 8.49, 10.62], [6.07, 5.74, 10.57], [7.96, 11.28, 10.57], [5.98, 7.0, 11.99], [5.99, 9.83, 12.02], [8.03, 11.33, 13.42], [6.06, 8.55, 13.42], [7.96, 8.44, 13.42], [5.99, 9.83, 14.81], [5.98, 7.0, 14.85], [8.02, 8.49, 16.25], [6.06, 5.72, 16.25], [7.97, 11.27, 16.25], [5.98, 7.0, 17.64], [5.99, 9.83, 17.68], [8.03, 11.33, 19.07], [6.06, 8.55, 19.07], [7.96, 8.44, 19.07], [5.98, 9.79, 20.47], [5.98, 6.98, 20.55], [8.0, 8.48, 21.82], [6.08, 5.63, 21.92], [7.95, 11.26, 21.92], [5.95, 6.91, 23.43], [5.9, 9.94, 23.49], [7.95, 0.04, 24.76], [6.07, 8.45, 24.58], [7.96, 8.38, 24.54], [5.86, 8.57, 26.31], [5.5, 4.79, 45.24], [6.04, 7.27, 45.05], [2.1, 3.25, 44.26], [7.73, 2.03, 44.39], [6.91, 6.53, 42.73], [6.59, 3.92, 42.85], [6.78, 2.69, 41.98], [1.1, 3.87, 41.91], [5.61, 4.55, 40.38], [5.94, 7.16, 40.36], [2.04, 3.12, 39.52], [2.38, 5.73, 39.5], [6.84, 6.41, 37.96], [6.53, 3.79, 37.97], [1.35, 6.37, 37.07], [1.04, 3.75, 37.08], [5.51, 4.41, 35.54], [5.84, 7.03, 35.52], [1.94, 2.99, 34.67], [2.28, 5.6, 34.66], [6.75, 6.27, 33.12], [6.43, 3.65, 33.13], [1.27, 6.18, 32.29], [0.98, 3.65, 32.18], [5.32, 4.27, 30.78], [5.85, 6.73, 30.6], [1.74, 2.95, 29.74], [2.29, 5.5, 29.37], [6.6, 6.7, 28.0], [7.28, 1.27, 27.08], [1.15, 6.52, 27.13], [0.25, 3.58, 27.53], [2.82, 1.02, 45.24], [3.36, 3.49, 45.05], [7.46, 10.8, 44.26], [5.09, 9.58, 44.39], [4.24, 2.75, 42.73], [3.91, 0.14, 42.85], [4.13, 10.25, 41.98], [6.43, 0.09, 41.91], [2.93, 0.77, 40.38], [3.26, 3.39, 40.36], [7.4, 10.68, 39.52], [7.7, 1.96, 39.5], [4.17, 2.63, 37.96], [3.85, 0.01, 37.97], [6.68, 2.59, 37.07], [6.39, 11.3, 37.08], [2.83, 0.64, 35.54], [3.16, 3.25, 35.52], [7.3, 10.54, 34.67], [7.61, 1.82, 34.66], [4.07, 2.49, 33.12], [3.78, 11.2, 33.13], [6.61, 2.47, 32.21], [6.3, 11.18, 32.36], [2.85, 0.54, 30.51], [3.05, 3.2, 30.43], [7.17, 10.38, 30.05], [7.57, 1.56, 29.88], [3.82, 2.74, 27.72], [3.47, 0.29, 27.83], [6.13, 1.38, 26.16], [5.9, 10.66, 27.82], [0.18, 8.57, 45.24], [0.72, 11.04, 45.05], [4.78, 7.02, 44.26], [2.41, 5.8, 44.39], [1.59, 10.3, 42.73], [1.26, 7.69, 42.85], [1.45, 6.47, 41.98], [3.78, 7.65, 41.91], [0.28, 8.33, 40.38], [0.62, 10.94, 40.36], [4.72, 6.9, 39.52], [5.06, 9.51, 39.5], [1.52, 10.18, 37.96], [1.2, 7.56, 37.97], [4.03, 10.14, 37.07], [3.71, 7.53, 37.08], [0.19, 8.19, 35.54], [0.52, 10.8, 35.52], [4.62, 6.76, 34.67], [4.96, 9.37, 34.66], [1.42, 10.04, 33.12], [1.11, 7.42, 33.13], [3.96, 9.96, 32.33], [3.59, 7.29, 32.25], [0.26, 8.04, 30.67], [0.42, 10.69, 30.79], [4.6, 6.57, 29.78], [4.95, 9.08, 30.2], [1.08, 10.29, 28.18], [0.99, 7.45, 28.29], [3.58, 10.34, 28.58], [3.36, 8.06, 27.41]], "largest_force_eV_per_A": 0.078}, "notes_on_the_results": {"warnings": ["BaTiO₃'s bare levels, and so the dipole, are those of its partly filled plane, and may be far from a real surface's. So may the line-up, where the crystals hardly bond.", "The joined cell has rearranged, moving an atom of O in BaTiO₃ by 1.3 Å and an atom of O in KO by 2.7 Å, and another search could end elsewhere."]}, "run_times": ["structure search with the learned potential PET-MAD and D3 (236 atoms): 925 s on 16 vCPUs (AMD EPYC).", "r²SCAN+rVV10 potentials and edges of a bulk crystal in our DFT code, 2 runs (5 to 8 atoms): 4 to 8 s each on 16 vCPUs (AMD EPYC, Intel Xeon).", "HSE06 band edges of a bulk crystal in our DFT code, 2 runs (5 to 8 atoms): 6 to 7 s each on 16 vCPUs (AMD EPYC).", "r²SCAN+rVV10 relaxation of a slab in our DFT code, 3 runs (96 to 236 atoms): 115 to 613 s each on 16 vCPUs (Intel Xeon).", "r²SCAN+rVV10 single point of a slab in our DFT code, 3 runs (96 to 236 atoms): 100 to 365 s each on 16 vCPUs (Intel Xeon)."]}